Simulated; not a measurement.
{"material": "amorphous Ge₃₇Sb₁₇Te₄₆", "family": "chalcogenide glasses", "design": {"Ge": 37, "As": 0, "Sb": 17, "Si": 0, "Ga": 0, "chalcogens": {"Te": 100}}, "nominal_atomic_percent": {"Ge": 37, "Sb": 17, "Te": 46.0}, "method": "One small cell of this glass, which a learned potential quenched from the melt. r²SCAN-D3 in the DFT code relaxed the atoms without spin, in a cell whose volume the potential had set, and HSE06 was run on the result. A gap lies between a cell's highest filled and lowest empty levels at Γ. The gap without tail states leaves about four orbitals per hundred atoms out of each band. The formation energy is from the elements' crystals, with no correction. The quench is many orders of magnitude faster than any real melt's, and the glass has no hydrogen or pores, so a deposited film may be denser or lighter. This composition may crystallise or unmix when it is really melted. In tests r²SCAN-D3 lowered the potential's resting cells by 20 to 75 meV/atom, so the potential's structures are approximate.", "check_against_measurements": "None of these values has been checked against measurements.", "atoms_in_the_cell": {"Ge": 31, "Sb": 14, "Te": 38}, "shows_crystalline_order": false, "formation_energy_ev_per_atom": 0.058, "r2scan_gap_ev": 0.405, "r2scan_gap_without_tail_states_ev": 1.008, "hse06_gap_ev": 0.589, "hse06_gap_without_tail_states_ev": 1.274, "relaxation": {"converged": true, "steps": 26, "energy_change_ev": -2.443, "largest_force_left_ev_per_angstrom": 0.047}, "structure_from_the_learned_potential": {"cubic_cell_side_angstrom": 13.765, "positions_angstrom": {"Ge": [[8.42, 10.331, 11.97], [3.25, 5.357, 11.163], [13.76, 7.584, 10.074], [1.133, 4.636, 7.618], [6.187, 2.658, 13.695], [3.594, 4.021, 7.664], [10.068, 1.73, 7.007], [12.451, 5.219, 6.917], [1.35, 6.216, 0.556], [5.477, 10.955, 3.356], [12.313, 4.943, 2.891], [7.396, 4.301, 5.202], [1.076, 5.407, 9.979], [8.66, 13.161, 12.1], [13.127, 12.128, 0.282], [5.21, 11.068, 10.582], [10.868, 13.252, 3.901], [9.283, 11.724, 8.034], [0.894, 8.804, 8.113], [5.055, 9.196, 6.673], [8.488, 1.51, 13.546], [12.931, 12.711, 2.659], [9.814, 5.293, 0.172], [12.468, 13.126, 10.101], [5.321, 12.443, 0.072], [2.204, 11.154, 4.669], [9.061, 10.34, 1.729], [7.809, 3.098, 3.036], [0.299, 9.107, 12.021], [11.51, 7.603, 6.921], [6.478, 2.376, 6.524]], "Sb": [[5.18, 6.302, 7.574], [12.418, 2.765, 1.226], [12.619, 10.089, 6.916], [7.142, 2.573, 9.1], [13.353, 3.516, 11.079], [7.145, 5.551, 11.216], [2.078, 12.13, 13.574], [3.511, 3.424, 3.518], [8.694, 6.696, 3.897], [7.833, 5.329, 8.347], [3.218, 10.156, 8.482], [2.756, 0.436, 10.223], [9.916, 1.559, 2.123], [11.127, 7.321, 9.615]], "Te": [[7.092, 8.569, 2.417], [7.445, 10.1, 9.411], [0.453, 1.25, 2.804], [3.633, 8.955, 4.394], [1.001, 5.843, 3.134], [5.171, 5.563, 4.469], [1.671, 6.976, 6.437], [2.154, 12.285, 7.029], [5.853, 9.915, 12.987], [11.257, 4.329, 9.161], [3.315, 12.743, 2.963], [11.12, 3.946, 5.032], [11.28, 10.471, 9.526], [5.59, 1.671, 2.427], [7.482, 12.602, 1.786], [13.678, 10.384, 3.743], [9.002, 7.377, 12.289], [0.405, 1.517, 8.974], [4.85, 7.355, 10.4], [3.32, 4.633, 13.696], [1.159, 11.431, 10.886], [9.537, 3.317, 11.953], [11.923, 0.185, 12.644], [9.807, 10.903, 4.276], [12.868, 5.866, 13.008], [3.902, 1.9, 6.044], [11.961, 9.886, 13.412], [2.196, 8.625, 0.009], [7.208, 4.925, 1.152], [8.928, 8.028, 6.404], [6.251, 11.414, 5.869], [9.613, 0.218, 9.62], [6.019, 13.579, 11.373], [2.226, 1.105, 12.903], [11.017, 7.202, 2.358], [4.368, 3.138, 10.066], [8.057, 0.559, 5.563], [11.958, 13.752, 6.252]]}}, "structure_relaxed_by_dft": {"cubic_cell_side_angstrom": 13.765, "positions_angstrom": {"Ge": [[8.299, 10.172, 12.259], [3.088, 5.427, 10.899], [0.093, 7.837, 9.937], [1.194, 4.955, 7.391], [5.898, 2.453, 13.681], [3.679, 4.036, 7.169], [10.4, 1.53, 7.013], [12.475, 5.156, 6.945], [1.046, 6.526, 0.399], [6.011, 10.608, 3.318], [12.385, 5.007, 2.979], [7.126, 4.368, 5.307], [0.954, 5.563, 9.777], [8.984, 13.218, 12.484], [12.926, 12.158, 0.34], [5.005, 11.009, 10.993], [10.777, 13.113, 4.128], [9.058, 11.708, 8.087], [0.985, 9.076, 7.994], [4.877, 9.118, 6.523], [8.367, 1.745, 13.528], [12.79, 12.755, 2.757], [9.245, 5.597, 0.506], [12.55, 13.278, 10.09], [5.743, 12.206, 0.737], [2.171, 10.865, 4.051], [9.721, 10.051, 1.883], [7.653, 3.482, 2.961], [0.275, 9.417, 11.836], [11.718, 7.573, 6.87], [6.671, 2.231, 6.631]], "Sb": [[5.232, 6.392, 7.638], [12.096, 3.187, 0.988], [12.63, 10.185, 6.638], [7.094, 2.173, 9.321], [13.286, 3.775, 11.13], [7.101, 5.329, 11.263], [1.891, 12.225, 13.636], [3.601, 2.305, 3.728], [8.93, 6.521, 4.073], [7.841, 5.017, 8.392], [3.241, 10.526, 8.169], [2.852, 0.771, 10.656], [9.718, 1.933, 2.108], [11.253, 7.582, 9.552]], "Te": [[7.527, 8.468, 2.416], [7.316, 10.152, 9.636], [13.753, 1.515, 2.626], [3.966, 8.881, 3.964], [1.17, 5.669, 2.906], [4.611, 4.928, 4.482], [1.846, 7.271, 6.311], [2.175, 12.237, 6.275], [5.82, 9.73, 13.332], [11.243, 4.372, 9.203], [2.929, 12.821, 2.575], [11.332, 3.747, 5.093], [11.262, 10.553, 9.33], [6.002, 1.396, 2.507], [8.475, 12.452, 1.393], [13.564, 9.965, 3.569], [8.848, 7.366, 12.201], [0.454, 1.673, 9.186], [4.725, 7.421, 10.268], [2.798, 4.777, 13.401], [1.045, 11.72, 10.636], [9.427, 3.774, 12.178], [11.841, 0.296, 12.686], [10.128, 10.601, 4.51], [12.52, 6.284, 13.019], [4.211, 1.265, 6.344], [11.94, 9.823, 13.349], [2.192, 8.867, 13.58], [6.571, 4.968, 0.955], [9.086, 7.633, 6.651], [6.554, 11.039, 5.913], [9.441, 0.486, 9.397], [5.774, 13.447, 11.867], [1.957, 1.32, 13.273], [11.447, 7.469, 3.182], [4.189, 3.219, 9.955], [8.36, 0.539, 5.521], [12.285, 13.511, 6.3]]}}, "run_times": ["a learned potential's quench at 0.5 K/ps in LAMMPS, 4 melts to a run, 4 runs (400 atoms): 6,137 to 6,514 s each on 4 vCPUs (AMD EPYC).", "a learned potential's quench of 6 small cells in LAMMPS (81 atoms): 255 s on 4 vCPUs (AMD EPYC).", "r²SCAN-D3 relaxation, 6 runs (81 to 83 atoms): 130 to 471 s each on 16 vCPUs (AMD EPYC, Intel Xeon).", "r²SCAN-D3 single point, 6 runs (81 to 83 atoms): 12 to 23 s each on 16 vCPUs (AMD EPYC, Intel Xeon).", "HSE06 single point, 6 runs (81 to 83 atoms): 29 to 49 s each on 16 vCPUs (AMD EPYC, Intel Xeon)."]}